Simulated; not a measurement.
{"formula": "Sc4In3Ge", "space_group": "Pmm2", "property": "plasma frequency and Fermi velocity", "method": {"name": "r²SCAN", "program": "The DFT code and BoltzTraP2 26.3.1", "known_error": "In our tests on 28 metals, its plasma frequencies missed the measured ones by 13% in the median and were mostly too high, most of all in the magnets Fe and FeSn, at 1.7 and 2.6 times the measured."}, "notes": ["BoltzTraP2 interpolated the bands from 3440 irreducible k-points. The sums over the Fermi surface are at 300 K, without spin–orbit coupling. The plasma frequency is Drude's, unscreened. All electrons are taken to have one mean free path λ, which isn't calculated. Correlations that make electrons heavier are left out."], "values": {"plasma_frequency_eV": 3.15, "rms_fermi_velocity_1e5_m_per_s": 3.26, "resistivity_times_mean_free_path_1e-16_ohm_m2": 16.9, "lowest_plasma_frequency_eV": 2.52, "highest_plasma_frequency_eV": 4.05, "resistivity_times_mean_free_path_along_best_axis_1e-16_ohm_m2": 10.1, "resistivity_times_mean_free_path_along_worst_axis_1e-16_ohm_m2": 26.0}, "structure": {"cell": {"a": 4.046, "b": 4.253, "c": 10.652}, "sites": [["Sc", "1a", 0, 0, 0], ["Sc", "1b", 0, 0.5, 0.497], ["Sc", "1c", 0.5, 0, 0.2579], ["Sc", "1d", 0.5, 0.5, 0.7778], ["In", "1a", 0, 0, 0.7257], ["In", "1b", 0, 0.5, 0.2178], ["In", "1c", 0.5, 0, 0.5385], ["Ge", "1d", 0.5, 0.5, 0.0409]], "relaxed_in": "r²SCAN", "starting_structure": "a guess, made by putting other elements into a known structure and scaling its cell"}, "ground_state": {"method": "r²SCAN", "program": "dft", "energy_above_hull_meV_per_atom": 123, "magnetic_order": "none"}, "notes_on_the_results": {"notes": ["The plasma frequency is 4.05 eV along a, 2.66 along b and 2.52 along c, with a root mean square of 3.15. On their own k-mesh, these sums have 0.82 states per eV and atom at the Fermi level.", "The resistivity times λ is 10.1 × 10⁻¹⁶ Ω m² along a, 24.6 along b and 26.0 along c, with a harmonic mean of 16.9."]}, "run_times": {"this_property": ["r²SCAN single point with band energies (8 atoms, 240 k-points, bands at 82 k-points): 28 s on 4 vCPUs (AMD EPYC).", "r²SCAN single point with band energies, 9 runs (8 atoms, 240 k-points): from 11 s (bands at 210 k-points) to 44 s (bands at 1,720 k-points) on 16 vCPUs (AMD EPYC), summing to 4.0 min.", "BoltzTraP2, band interpolation and Boltzmann transport, 4 runs (8 atoms, 8 bands): from 4 s (82 irreducible k-points) to 12 s (1,315 irreducible k-points) on 4 vCPUs (AMD EPYC), summing to 29 s.", "BoltzTraP2, band interpolation and Boltzmann transport (8 atoms, 8 bands, 3,440 irreducible k-points): 40 s on 32 vCPUs (AMD EPYC).", "Together these used 89 vCPU-minutes."]}}